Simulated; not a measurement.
{"material": "amorphous Si₅₅Al₄₅ oxynitride with 28% N", "family": "silicate, aluminate and oxynitride glasses", "design": {"Al": 45, "Mg": 0, "Sr": 0, "La": 0, "Y": 0, "Sc": 0, "Ta": 0, "Ti": 0, "nitrogen": 28}, "nominal_atomic_percent": {"Si": 21.51, "Al": 17.6, "O": 43.84, "N": 17.05}, "method": "One small cell of this glass, which a learned potential quenched from the melt. r²SCAN in the DFT code relaxed the atoms without spin, in a cell whose volume the potential had set, and HSE06 was run on the result. A gap lies between a cell's highest filled and lowest empty levels at Γ, so tail and defect states count. The formation energy is from the elements' crystals and O₂ and N₂ molecules, with no correction. The quench is many orders of magnitude faster than any real melt's, and the glass has no hydrogen or pores, so a deposited film may be denser or lighter. This composition may crystallise, unmix or lose nitrogen when it is really melted.", "check_against_measurements": "None of these values has been checked against measurements.", "atoms_in_the_cell": {"Al": 14, "N": 14, "O": 36, "Si": 18}, "shows_crystalline_order": false, "formation_energy_ev_per_atom": -2.375, "r2scan_gap_ev": 3.751, "hse06_gap_ev": 4.707, "relaxation": {"converged": true, "steps": 5, "energy_change_ev": -0.085, "largest_force_left_ev_per_angstrom": 0.066}, "structure_from_the_learned_potential": {"cubic_cell_side_angstrom": 10.013, "positions_angstrom": {"Al": [[3.898, 2.328, 1.37], [6.701, 8.908, 9.494], [4.519, 1.692, 8.365], [0.236, 7.793, 6.515], [3.964, 10.011, 4.483], [5.49, 4.595, 2.867], [4.466, 2.607, 5.342], [6.773, 3.61, 7.381], [7.165, 6.748, 6.946], [8.581, 0.002, 1.733], [2.349, 4.006, 9.486], [4.143, 9.004, 1.655], [7.815, 6.467, 1.693], [4.33, 8.429, 8.498]], "N": [[7.092, 5.074, 6.253], [6.084, 8.115, 7.806], [1.126, 6.181, 6.43], [0.179, 1.101, 5.262], [5.611, 2.943, 1.79], [0.382, 10.005, 2.356], [8.203, 2.356, 7.432], [3.0, 7.194, 8.557], [8.965, 5.61, 0.395], [7.829, 9.997, 6.894], [7.927, 6.23, 3.595], [2.284, 5.518, 0.766], [9.676, 8.41, 4.794], [1.97, 5.381, 3.862]], "O": [[8.211, 3.163, 0.789], [4.699, 9.077, 3.216], [5.184, 1.636, 4.046], [6.053, 0.864, 8.781], [3.707, 6.239, 5.942], [7.123, 7.944, 5.406], [0.685, 3.466, 9.674], [2.816, 4.625, 7.951], [0.555, 7.542, 9.669], [5.067, 8.727, 0.18], [2.782, 3.365, 2.164], [7.757, 7.632, 0.12], [7.594, 1.731, 4.776], [5.157, 2.675, 6.97], [4.564, 6.081, 3.211], [3.056, 1.549, 5.372], [9.411, 4.508, 4.923], [1.262, 0.256, 9.759], [6.943, 3.816, 3.755], [2.478, 8.347, 1.095], [6.482, 5.263, 1.419], [4.385, 4.112, 4.507], [8.802, 7.118, 7.746], [5.042, 9.729, 5.905], [7.446, 1.1, 2.378], [0.284, 4.168, 2.155], [2.225, 9.488, 4.295], [1.093, 9.052, 7.365], [6.344, 3.869, 9.084], [1.628, 1.626, 7.531], [8.126, 0.129, 9.752], [1.537, 3.534, 5.758], [8.047, 8.439, 2.524], [3.506, 0.074, 8.301], [3.176, 0.622, 1.544], [3.6, 2.606, 9.616]], "Si": [[8.252, 7.817, 4.064], [0.93, 4.959, 5.232], [7.857, 4.914, 4.693], [1.807, 0.174, 8.222], [6.677, 3.759, 0.645], [2.653, 6.064, 7.246], [1.532, 1.944, 5.926], [8.556, 1.334, 5.989], [1.67, 9.899, 1.26], [9.589, 4.067, 0.668], [2.086, 7.022, 0.012], [9.096, 6.914, 9.397], [1.841, 4.691, 2.247], [6.675, 2.061, 3.396], [7.669, 0.996, 8.332], [6.427, 9.129, 6.411], [0.63, 9.73, 4.149], [3.61, 5.591, 4.429]]}}, "structure_relaxed_by_dft": {"cubic_cell_side_angstrom": 10.013, "positions_angstrom": {"Al": [[3.891, 2.33, 1.377], [6.719, 8.883, 9.484], [4.518, 1.715, 8.356], [0.233, 7.797, 6.514], [3.961, 10.006, 4.482], [5.472, 4.602, 2.859], [4.46, 2.627, 5.34], [6.794, 3.619, 7.399], [7.158, 6.748, 6.934], [8.58, 0.005, 1.748], [2.342, 4.004, 9.471], [4.142, 9.0, 1.659], [7.834, 6.432, 1.691], [4.323, 8.429, 8.511]], "N": [[7.095, 5.073, 6.25], [6.078, 8.111, 7.81], [1.124, 6.186, 6.444], [0.187, 1.1, 5.276], [5.605, 2.945, 1.794], [0.377, 10.002, 2.355], [8.207, 2.365, 7.445], [2.996, 7.204, 8.551], [8.978, 5.586, 0.386], [7.821, 10.006, 6.891], [7.933, 6.224, 3.593], [2.261, 5.504, 0.758], [9.664, 8.418, 4.79], [1.971, 5.387, 3.866]], "O": [[8.214, 3.159, 0.79], [4.718, 9.09, 3.213], [5.185, 1.642, 4.056], [6.043, 0.881, 8.78], [3.709, 6.247, 5.932], [7.108, 7.926, 5.412], [0.69, 3.446, 9.674], [2.84, 4.638, 7.946], [0.558, 7.534, 9.647], [5.084, 8.716, 0.189], [2.782, 3.365, 2.172], [7.78, 7.633, 0.137], [7.584, 1.728, 4.796], [5.161, 2.684, 6.965], [4.556, 6.098, 3.191], [3.055, 1.551, 5.373], [9.413, 4.512, 4.925], [1.258, 0.254, 9.748], [6.951, 3.811, 3.749], [2.487, 8.338, 1.093], [6.485, 5.256, 1.423], [4.387, 4.133, 4.5], [8.792, 7.118, 7.748], [5.044, 9.696, 5.887], [7.436, 1.088, 2.394], [0.285, 4.145, 2.163], [2.225, 9.461, 4.283], [1.09, 9.073, 7.343], [6.339, 3.877, 9.094], [1.633, 1.642, 7.537], [8.103, 0.123, 9.754], [1.545, 3.548, 5.766], [8.022, 8.453, 2.536], [3.509, 0.078, 8.286], [3.175, 0.611, 1.541], [3.61, 2.615, 9.624]], "Si": [[8.243, 7.816, 4.061], [0.929, 4.965, 5.231], [7.857, 4.909, 4.691], [1.805, 0.18, 8.212], [6.686, 3.756, 0.653], [2.662, 6.071, 7.239], [1.536, 1.957, 5.929], [8.561, 1.345, 5.997], [1.668, 9.895, 1.255], [9.606, 4.044, 0.675], [2.086, 7.01, 0.013], [9.101, 6.896, 9.397], [1.832, 4.681, 2.261], [6.668, 2.071, 3.403], [7.651, 1.003, 8.327], [6.433, 9.129, 6.411], [0.637, 9.731, 4.157], [3.61, 5.608, 4.414]]}}, "run_times": ["a learned potential's quench at 7 K/ps in LAMMPS, 4 melts to a run, 4 runs (399 atoms): 4,102 to 4,441 s each on 4 vCPUs (AMD EPYC).", "a learned potential's quench of 6 small cells in LAMMPS (82 atoms): 228 s on 4 vCPUs (AMD EPYC).", "r²SCAN relaxation, 6 runs (79 to 82 atoms): 24 to 34 s each on 16 vCPUs (AMD EPYC).", "r²SCAN single point, 6 runs (79 to 82 atoms): 8 to 11 s each on 16 vCPUs (AMD EPYC).", "HSE06 single point, 6 runs (79 to 82 atoms): 17 to 22 s each on 16 vCPUs (AMD EPYC)."]}